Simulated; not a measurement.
{"material": "P4₂/mcm AgTaF₆(001) on P-1 HfZrO₄(001) [baddeleyite (001)]", "family": "junctions of semiconductors and insulators", "design": {"substrate": "HfZrO4", "film": "AgTaF6", "fit": 1}, "method": "One abrupt interface between two stoichiometric slabs in vacuum, at 0 K, with the film strained to the substrate. Indices are on the axes of each space group's standard setting. Each crystal was relaxed beforehand in r²SCAN+rVV10 in VASP. The learned potential PET-MAD ranked its faces and endings, and with D3 chose the arrangement, and but for magnetic metals and some other magnets set the film's thinning and inner displacements and each slab's far face, which DFT holds as they are. r²SCAN+rVV10 in our DFT code (PAW, 480 eV, dipole correction) relaxed up to 6 Å on each side of the interface, and the same atoms of each slab alone, for up to three pairs of endings. The values are those of the pair with the highest work of separation less the cost of its two cuts, which is the potential's less what the bare slabs gain in DFT. Band edges are those of the unstrained bulk crystals in HSE06, plus any spin–orbit shift from r²SCAN in VASP, lined up by the atoms' potentials in each slab's middle, and followed to the interface along any field there.", "check_against_measurements": {"summary": "The valence offsets were compared with published measurements on 103 pairs, whatever face was measured, and the conduction offsets on 40, many of them derived from measured gaps. They were 0.91 and 0.93 eV off (root mean square). Half of the valence offsets were within 0.38 eV, but 19 missed by over 1 eV, and the worst by 3.9 eV. Sorted afterwards, those with a face that is said to be made neutral by a partly filled plane, or with a warning of a field, did no better than predicting no change, and those with a gap of over 6 eV were about 1.2 eV off. The work and the dipole are unchecked. About a fifth of the library was added after this comparison: most of its magnets, ordered alloys and semimetals, every crystal of over 24 atoms, and those with Pr, Nd or a noble gas.", "properties": {"valence offset": {"bar": "missed, with a mean error in a change of 0.92 eV, against a bar of 0.35 and 1.76 for predicting no change", "least_change_taken_as_resolved": "0.95 eV"}, "conduction offset": {"bar": "missed, with a mean error in a change of 0.70 eV, against a bar of 0.35 and 1.42 for predicting no change", "least_change_taken_as_resolved": "0.95 eV"}}}, "warnings": ["HfZrO₄ is a small ordered cell, which stands for a crystal whose mixed atoms are usually disordered. Its gap and band edges may differ from a random one's by a few tenths of an eV.", "Nothing tests how far the two crystals would react in time, or whether this interface could be grown. Other faces, endings or oxygen contents can give very different values."], "caution": "Some of these results are doubtful; see the notes after them.", "substrate": {"formula": "HfZrO4", "space_group": "P-1", "lattice_lengths_A": [5.118, 5.194, 5.295], "face": "(001)", "cells_in_the_ending": 1, "outer_planes_before_relaxing": "O, ZrO at 0.8 Å, HfO at 1.6 Å, O₂ at 2.5 Å (the cut goes through a plane of O₂, and leaves it partly filled, with O)", "on_the_relaxed_bare_face": "each element's outermost atom lies at a depth of 0.0 Å for O, 0.9 Å for Zr and 1.2 Å for Hf", "hse06_gap_eV": 5.37, "r2scan_rvv10_gap_without_spin_orbit_coupling_eV": 4.29, "spin_orbit_coupling_included": true, "bare_ionisation_energy_eV": 8.3, "bare_electron_affinity_eV": 2.93}, "film": {"formula": "AgTaF6", "space_group": "P4_2/mcm", "lattice_lengths_A": [4.951, 4.951, 9.277], "face": "(001)", "cells_in_the_ending": 2, "outer_planes_before_relaxing": "Ag, F₄ at 1.0 Å, Ta₂F₄ at 2.3 Å", "on_the_relaxed_bare_face": "each element's outermost atom lies at a depth of 0.0 Å for F, 0.3 Å for Ag and 1.4 Å for Ta", "note": "The lattice lengths are the unstrained crystal's, and the bare levels the strained film's.", "hse06_gap_eV": 5.2, "r2scan_rvv10_gap_without_spin_orbit_coupling_eV": 3.81, "spin_orbit_coupling_included": true, "bare_ionisation_energy_eV": 8.54, "bare_electron_affinity_eV": 3.34}, "fit": "2 cells of AgTaF₆(001) on 2 of HfZrO₄(001), with [100] along [010], in 53.2 Å² and 160 atoms; the film is strained by +4.9% and +3.4% in the plane and −4.4% along its normal", "values": {"valence_offset_eV": -0.07, "conduction_offset_eV": -0.24, "work_of_separation_J_per_m2": 1.72, "shortest_distance_across_A": 1.89, "interface_dipole_eV": 0.18, "alignment": "between types I and II, as the two valence edges are nearly level"}, "standard_errors": {}, "definitions": {"valence_offset_eV": "The film's valence edge less the substrate's.", "conduction_offset_eV": "The film's conduction edge less the substrate's.", "work_of_separation_J_per_m2": "The energy to part the interface into two relaxed slabs, with the film still strained.", "shortest_distance_across_A": "The shortest distance between an atom of the substrate and one of the film.", "interface_dipole_eV": "How far joining raises the film's levels against the substrate's, from where a common vacuum level puts them."}, "search": ["the learned potential PET-MAD, with D3's dispersion, relaxed 32 placings of 2 pairs of endings, and has a work of separation of 1.62 J/m² for this one", "HfZrO₄ ends, before relaxing and in one cell of its face, in O, ZrO at 0.8 Å, HfO at 1.6 Å, O₂ at 2.5 Å (the cut goes through a plane of O₂, and leaves it partly filled, with O)", "AgTaF₆(001) is made neutral by a partly filled outer plane, and ends, before relaxing and in 2 cells of its face, in Ag, F₄ at 1.0 Å, Ta₂F₄ at 2.3 Å", "HfZrO₄'s indices are on its ordered cell's axes, and its (001) is the (001) face of its parent baddeleyite"], "other_endings": ["in the same DFT with HfZrO₄ ending in O, HfO at 0.8 Å, ZrO at 1.5 Å, O₂ at 2.5 Å (the cut goes through a plane of O₂, and leaves it partly filled, with O), which ranks 0.95 J/m² behind: valence offset −1.50 eV, conduction offset −1.67 eV, dipole −1.32 eV and work of separation 0.82 J/m², with a bare ionisation energy of 8.36 eV for HfZrO₄ and Ag–O nearest across (its joined cell's furthest atom, of Ag, moved 1.26 Å; less sure, for a rearranged joined cell)"], "bonding": "shortest distance across 1.89 Å (Ta–O, the film's atom first); contacts within 1.17 times their covalent radii and 0.7 Å of both atoms' shortest: Ta–O 3.8 per nm² at 1.89–1.90 Å, F–Zr 7.5 per nm² at 2.11–2.23 Å, F–Hf 3.8 per nm² at 2.17–2.20 Å, Ag–O 1.9 per nm² at 2.20 Å", "structure": {"cell_A": [[0.012, 5.194, 0.0], [-10.236, 0.0, 0.0], [0.0, 0.0, 50.4]], "symbols": "O O Zr Hf O O O O Hf Zr O O O O Zr Hf O O O O Hf Zr O O O O Zr Hf O O O O Hf Zr O O O O Zr Hf O O O O Hf Zr O O O O Zr Hf O O O O Hf Zr O O O O Zr Hf O O O O Hf Zr O O O O Zr Hf O O O O Hf Zr O O O O Zr Hf O O O O Hf Zr O O Ag F F F F Ta F F Ta F F F F F F Ag Ag F F F F Ta F F Ta F F F F F F Ag Ag F F F F Ta F F Ta F F F F F F Ag Ag F F F F Ta F F Ta F F F F F F Ag", "substrate_atoms": 96, "positions_from_the_learned_potential_A": [[-2.31, 3.72, 6.53], [-0.01, 1.07, 6.88], [-3.55, 5.01, 7.43], [-1.18, 2.48, 7.71], [-4.76, 3.68, 8.19], [-2.76, 1.36, 8.6], [-2.37, 4.0, 9.11], [-0.43, 1.72, 9.64], [-3.85, 2.86, 10.02], [-1.61, 0.26, 10.4], [-5.05, 4.31, 10.76], [-3.2, 1.36, 11.36], [-2.72, 3.86, 11.67], [-0.9, 0.89, 12.35], [-4.28, 5.0, 12.63], [-2.07, 2.41, 13.06], [-0.34, 3.48, 13.33], [-3.63, 1.3, 14.04], [-3.14, 3.94, 14.25], [-1.31, 1.76, 14.96], [-4.7, 2.83, 15.23], [-2.49, 0.24, 15.66], [-0.75, 4.34, 15.94], [-4.07, 1.37, 16.65], [-3.56, 3.86, 16.86], [-1.76, 0.88, 17.58], [-0.02, 4.99, 17.85], [-2.93, 2.4, 18.28], [-1.21, 3.47, 18.56], [-4.5, 1.28, 19.26], [-4.0, 3.93, 19.48], [-2.18, 1.75, 20.18], [-0.45, 2.82, 20.46], [-3.36, 0.23, 20.89], [-1.62, 4.33, 21.16], [-4.93, 1.35, 21.87], [-4.42, 3.85, 22.08], [-2.65, 0.84, 22.82], [-0.89, 4.97, 23.07], [-3.8, 2.39, 23.51], [-2.03, 3.39, 23.72], [-0.22, 1.27, 24.49], [-4.85, 3.93, 24.7], [-3.07, 1.8, 25.45], [-1.35, 2.88, 25.69], [-4.11, 0.19, 26.1], [-2.44, 4.38, 26.26], [-0.71, 1.37, 27.12], [-7.43, 3.72, 6.53], [-5.13, 1.07, 6.88], [-8.67, 5.01, 7.43], [-6.3, 2.48, 7.71], [-9.88, 3.68, 8.19], [-7.87, 1.36, 8.6], [-7.49, 4.0, 9.11], [-5.55, 1.72, 9.64], [-8.97, 2.86, 10.02], [-6.73, 0.26, 10.4], [-10.17, 4.31, 10.76], [-8.32, 1.36, 11.36], [-7.84, 3.86, 11.67], [-6.02, 0.89, 12.35], [-9.4, 5.0, 12.63], [-7.19, 2.41, 13.06], [-5.46, 3.48, 13.33], [-8.75, 1.3, 14.04], [-8.26, 3.94, 14.25], [-6.43, 1.76, 14.96], [-9.82, 2.83, 15.23], [-7.61, 0.24, 15.66], [-5.87, 4.34, 15.94], [-9.19, 1.37, 16.65], [-8.68, 3.86, 16.86], [-6.88, 0.88, 17.58], [-5.14, 4.99, 17.85], [-8.05, 2.4, 18.28], [-6.32, 3.47, 18.56], [-9.62, 1.28, 19.26], [-9.12, 3.93, 19.48], [-7.29, 1.75, 20.18], [-5.57, 2.82, 20.46], [-8.47, 0.23, 20.89], [-6.73, 4.33, 21.16], [-10.05, 1.35, 21.87], [-9.54, 3.84, 22.09], [-7.75, 0.85, 22.8], [-5.99, 4.98, 23.09], [-8.91, 2.38, 23.5], [-7.16, 3.43, 23.76], [-5.34, 1.27, 24.53], [-10.0, 3.93, 24.68], [-8.14, 1.71, 25.42], [-6.44, 2.84, 25.69], [-9.33, 0.21, 26.05], [-7.67, 4.3, 26.27], [-5.72, 1.5, 27.26], [-3.11, 4.47, 43.54], [-4.79, 2.97, 43.83], [-6.64, 1.15, 43.85], [-9.82, 2.6, 43.87], [-1.44, 0.78, 43.82], [-5.83, 2.07, 42.45], [-4.43, 0.75, 42.29], [-7.1, 3.46, 42.32], [-0.39, 1.69, 42.45], [-9.36, 0.31, 42.32], [-1.79, 3.02, 42.29], [-6.78, 1.04, 41.18], [-4.72, 3.1, 41.24], [-1.49, 0.67, 41.22], [-9.66, 2.72, 41.18], [-3.11, 4.48, 40.09], [-8.23, 4.48, 40.2], [-4.69, 0.92, 39.3], [-6.63, 2.87, 39.31], [-9.8, 0.92, 39.3], [-1.51, 2.87, 39.31], [-5.66, 1.9, 37.98], [-4.3, 3.26, 37.98], [-7.02, 0.54, 37.98], [-0.54, 1.9, 37.98], [-9.42, 3.26, 37.98], [-1.9, 0.54, 37.98], [-6.63, 2.88, 36.67], [-4.69, 0.92, 36.66], [-1.52, 2.88, 36.67], [-9.81, 0.92, 36.66], [-3.1, 4.5, 35.76], [-8.21, 4.5, 35.76], [-4.67, 2.89, 34.85], [-6.65, 0.91, 34.86], [-9.79, 2.89, 34.85], [-1.53, 0.91, 34.86], [-5.66, 1.9, 33.55], [-4.31, 0.54, 33.55], [-7.0, 3.26, 33.55], [-0.54, 1.9, 33.55], [-9.43, 0.54, 33.55], [-1.89, 3.26, 33.55], [-6.64, 0.94, 32.22], [-4.76, 2.92, 32.21], [-1.49, 1.03, 32.15], [-9.82, 2.89, 32.23], [-2.84, 4.06, 31.22], [-7.96, 4.27, 31.49], [-4.19, 0.8, 30.62], [-6.67, 2.33, 29.96], [-9.62, 0.4, 30.37], [-1.74, 2.55, 29.46], [-5.22, 1.42, 29.1], [-4.26, 3.01, 29.3], [-6.23, 5.05, 29.55], [-0.38, 1.37, 29.0], [-9.54, 2.83, 29.61], [-1.55, 5.16, 29.41], [-5.29, 3.96, 27.14], [-3.65, 0.57, 28.18], [-0.06, 3.87, 27.22], [-8.8, 0.86, 28.1], [-7.77, 3.7, 28.4]], "relaxed_positions_A": [[-2.31, 3.72, 6.53], [-0.01, 1.07, 6.88], [-3.55, 5.01, 7.43], [-1.18, 2.48, 7.71], [-4.76, 3.68, 8.19], [-2.76, 1.36, 8.6], [-2.37, 4.0, 9.11], [-0.43, 1.72, 9.64], [-3.85, 2.86, 10.02], [-1.61, 0.26, 10.4], [-5.05, 4.31, 10.76], [-3.2, 1.36, 11.36], [-2.72, 3.86, 11.67], [-0.9, 0.89, 12.35], [-4.28, 5.0, 12.63], [-2.07, 2.41, 13.06], [-0.34, 3.48, 13.33], [-3.63, 1.3, 14.04], [-3.14, 3.94, 14.25], [-1.31, 1.76, 14.96], [-4.7, 2.83, 15.23], [-2.49, 0.24, 15.66], [-0.75, 4.34, 15.94], [-4.07, 1.37, 16.65], [-3.56, 3.86, 16.86], [-1.76, 0.88, 17.58], [-0.02, 4.99, 17.85], [-2.93, 2.4, 18.28], [-1.21, 3.47, 18.56], [-4.5, 1.28, 19.26], [-4.0, 3.93, 19.48], [-2.18, 1.75, 20.18], [-0.45, 2.82, 20.46], [-3.36, 0.23, 20.89], [-1.62, 4.33, 21.16], [-4.94, 1.35, 21.88], [-4.42, 3.84, 22.07], [-2.66, 0.81, 22.85], [-0.89, 4.98, 23.07], [-3.78, 2.4, 23.5], [-2.0, 3.37, 23.7], [-0.22, 1.29, 24.5], [-4.84, 3.96, 24.65], [-3.06, 1.84, 25.47], [-1.33, 2.89, 25.69], [-4.11, 0.2, 26.06], [-2.42, 4.44, 26.15], [-0.66, 1.44, 27.19], [-7.43, 3.72, 6.53], [-5.13, 1.07, 6.88], [-8.67, 5.01, 7.43], [-6.3, 2.48, 7.71], [-9.88, 3.68, 8.19], [-7.87, 1.36, 8.6], [-7.49, 4.0, 9.11], [-5.55, 1.72, 9.64], [-8.97, 2.86, 10.02], [-6.73, 0.26, 10.4], [-10.17, 4.31, 10.76], [-8.32, 1.36, 11.36], [-7.84, 3.86, 11.67], [-6.02, 0.89, 12.35], [-9.4, 5.0, 12.63], [-7.19, 2.41, 13.06], [-5.46, 3.48, 13.33], [-8.75, 1.3, 14.04], [-8.26, 3.94, 14.25], [-6.43, 1.76, 14.96], [-9.82, 2.83, 15.23], [-7.61, 0.24, 15.66], [-5.87, 4.34, 15.94], [-9.19, 1.37, 16.65], [-8.68, 3.86, 16.86], [-6.88, 0.88, 17.58], [-5.14, 4.99, 17.85], [-8.05, 2.4, 18.28], [-6.32, 3.47, 18.56], [-9.62, 1.28, 19.26], [-9.12, 3.93, 19.48], [-7.29, 1.75, 20.18], [-5.57, 2.82, 20.46], [-8.47, 0.23, 20.89], [-6.73, 4.33, 21.16], [-10.06, 1.35, 21.88], [-9.53, 3.84, 22.08], [-7.77, 0.84, 22.83], [-5.99, 4.99, 23.07], [-8.9, 2.4, 23.5], [-7.13, 3.4, 23.73], [-5.34, 1.28, 24.51], [-9.97, 3.96, 24.66], [-8.14, 1.79, 25.45], [-6.41, 2.86, 25.66], [-9.31, 0.24, 26.03], [-7.62, 4.36, 26.21], [-5.71, 1.49, 27.24], [-3.15, 4.35, 43.48], [-4.84, 2.85, 43.77], [-6.69, 1.03, 43.79], [-9.87, 2.47, 43.8], [-1.48, 0.66, 43.76], [-5.87, 1.95, 42.39], [-4.47, 0.62, 42.23], [-7.14, 3.33, 42.25], [-0.44, 1.56, 42.39], [-9.4, 0.18, 42.25], [-1.83, 2.9, 42.22], [-6.83, 0.92, 41.11], [-4.77, 2.97, 41.17], [-1.53, 0.55, 41.15], [-9.71, 2.6, 41.12], [-3.15, 4.35, 40.02], [-8.27, 4.35, 40.14], [-4.73, 0.8, 39.23], [-6.67, 2.74, 39.24], [-9.85, 0.8, 39.23], [-1.55, 2.74, 39.24], [-5.7, 1.77, 37.92], [-4.35, 3.14, 37.92], [-7.06, 0.41, 37.92], [-0.59, 1.77, 37.92], [-9.47, 3.14, 37.92], [-1.95, 0.41, 37.92], [-6.68, 2.75, 36.6], [-4.73, 0.8, 36.6], [-1.56, 2.75, 36.6], [-9.85, 0.8, 36.6], [-3.14, 4.37, 35.7], [-8.26, 4.37, 35.7], [-4.72, 2.76, 34.79], [-6.7, 0.79, 34.79], [-9.83, 2.76, 34.79], [-1.58, 0.79, 34.79], [-5.7, 1.77, 33.48], [-4.36, 0.42, 33.48], [-7.05, 3.13, 33.49], [-0.59, 1.77, 33.48], [-9.48, 0.42, 33.48], [-1.93, 3.13, 33.49], [-6.69, 0.84, 32.15], [-4.82, 2.8, 32.15], [-1.55, 0.86, 32.12], [-9.9, 2.78, 32.16], [-2.83, 4.03, 31.21], [-7.98, 4.11, 31.36], [-4.21, 0.7, 30.56], [-6.69, 2.36, 29.89], [-9.55, 0.46, 30.47], [-1.77, 2.29, 29.71], [-5.22, 1.4, 29.07], [-4.3, 3.02, 29.34], [-6.33, 5.08, 29.48], [-0.35, 1.27, 29.04], [-9.59, 2.85, 29.53], [-1.41, 4.94, 29.33], [-5.24, 3.96, 27.12], [-3.62, 0.62, 28.16], [-0.06, 3.92, 27.16], [-8.79, 0.76, 28.14], [-7.81, 3.6, 28.27]], "largest_force_eV_per_A": 0.078}, "notes_on_the_results": {"warnings": ["HfZrO₄'s bare levels, and so the dipole, are those of its partly filled plane, and may be far from a real surface's. So may the line-up, where the crystals hardly bond.", "AgTaF₆'s bare levels, and so the dipole, are those of its partly filled plane, and may be far from a real surface's. So may the line-up, where the crystals hardly bond.", "The joined cell has rearranged, moving an atom of F in AgTaF₆ by 2.0 Å, and another search could end elsewhere.", "The crystals have begun to react or mix, and the values include that. These atoms have lost at least half of their shortest bonds to their own crystal, and are bonded to the other: 2 F of AgTaF₆ (from Ta to Zr)."]}, "run_times": ["structure search with the learned potential PET-MAD and D3 (160 atoms): 511 s on 16 vCPUs (AMD EPYC).", "r²SCAN+rVV10 potentials and edges of a bulk crystal in our DFT code, 2 runs (12 to 16 atoms): 6 to 7 s each on 16 vCPUs (AMD EPYC).", "HSE06 band edges of a bulk crystal in our DFT code, 2 runs (12 to 16 atoms): 9 s each on 16 vCPUs (AMD EPYC).", "r²SCAN+rVV10 relaxation of a slab in our DFT code, 5 runs (64 to 160 atoms): 102 to 940 s each on 16 vCPUs (Intel Xeon).", "r²SCAN+rVV10 single point of a slab in our DFT code, 5 runs (64 to 160 atoms): 38 to 139 s each on 16 vCPUs (Intel Xeon)."]}